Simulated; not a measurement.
{"film": "amorphous In–Zn oxide (In:Zn = 1:5)", "defect": "a doubly ionised oxygen vacancy", "series": "Oxygen vacancies in whole cells of amorphous In–Ga–Zn oxides, from film to film", "method": "Plane-wave PAW DFT in our DFT code, at the one k-point (¼, ¼, ¼) and at the film's own fixed lattice. r²SCAN found the structures, with the middle of a smooth cutoff at 330 eV in the searches and then at 540 eV. HSE06, DD-PBE0 and HISS are single points at those structures, at 510 eV. DD-PBE0 has 1/ε∞ = 0.253 of exact exchange, by the film's calculated ε∞, and HISS is a double range-separated hybrid. An even number of electrons was relaxed without spin, and then tested for a lower magnetic state in r²SCAN, but not in the hybrids. \"HSE06, relaxed\" has each structure converged again in HSE06. The search alone was at the k-point (½, ½, ½). A site is named by the metals about its O in the perfect film. A vacancy's site is the O's place that is left over when all O are matched to those by the least movement. The vacancy was relaxed at every O, and again with each near O halfway into it. Further starts came from a learned potential, which relaxed nine hard shakes at every O, and annealed the 16 lowest sites for 16 ps at up to 900 K. The neutral vacancy was relaxed at every O and about the lowest ionised forms, with metals drawn together, but had no anneal of its own, which may raise the level. A neutral form counts only if it keeps its electrons, though one that gives them to the conduction band may lie lower. A minimum or a hop wasn't kept if its atoms that move over 0.5 Å (16 or more, for a neutral form) form a chain across the cell, and so join their own images. A glass can relax for good when it's disturbed. So at low or limiting minima the defect was undone and the film relaxed, and any gain of over 0.05 eV was added back there, and at each minimum that is nearer to that film than to the first. That test can miss a gain, so a low site may still owe some of its depth to one. It can also find a gain that a form hadn't taken, which puts that form too high. A vacancy's O was put back in its own place and in other holes, 24 of them for the lowest sites. Hops between those minima were then tried in rounds, the likeliest to carry the flow first, by nudged elastic bands, and each saddle was converged and relaxed down both sides. It gets the lesser of their gains, and lies no lower than either. A converged elastic band also joins its own ends, at its top, and a low one that failed to was run longer, with twice the images. A band can step over a narrow saddle or a gain, or pass through a minimum or a hop that spans the cell, and so may join its ends too low. A minimum's chain across the cell was counted from the first film. But once the search had ended, up to two refused minima of charge +2 were tested further, if they lay over 0.05 eV under the lowest and had no chain as counted from a film that had relaxed for good. Each was kept if it stayed that low after more tests for a gain, and also after allowing for its change against plain vacancies in a cell four times as large. A gain that those tests found was also added back at any kept minimum that is nearer to its film than to every earlier one. The long-range barrier is the top of the lowest way that was found from a site to its own periodic image, over the cell's lowest site, without the zero-point energy. The diffusivity D is that of one defect in equilibrium on the whole periodic network, as the mean of three axes. The search aims at the lowest way in any direction, so D is often that of one channel, which repeats from cell to cell. Rates are from harmonic transition-state theory with quantum modes and no thermal expansion, times Skodje and Truhlar's tunnelling factor for a parabolic barrier. A prefactor is one saddle's rate divided by exp(−barrier/kT), so it includes the zero-point energy, which the barrier leaves out. Every method's rate has r²SCAN's prefactor, in which any other mode within 15 cm⁻¹ of zero counts as 15. The modes are the whole cell's, at the search's settings. A site's share of the time includes its vibrations' free energy, and a rate from the lowest site counts only for that site's share. Only the sites and saddles that matter most were converged at 540 eV, and have their own hybrids and modes. The rest keep the search's energies, moved as those moved on average, though a hybrid can reorder them by a few tenths of an eV. A linear fit of ours, of the hybrids' energies to interatomic distances, then picked any further minima of charge +2 that a hybrid might put under the lowest, and up to three of those were converged too. One was passed over if it lay in another relaxed film, or if its own or a neighbour's undoing showed a gain in r²SCAN, or by that fit one of over half its depth in a hybrid. No value is the fit's. It also picked saddles to converge, where their assumed heights made a hybrid's way across seem too low or too high. A step's free energy is never taken as lower than that of either end. Where unconverged minima more than halved D in that way, the weightiest were converged too. A missed hop would make D too low, and a missed deeper site too high. A real film also has rarer and deeper sites than one cell, and other defects that trap, so fewer defects should move more slowly there. A formation energy has the Fermi level at the same method's conduction edge, with the atoms at rest, counts O from ½O₂ and H from ½H₂, and has Kumagai and Oba's correction for a charge's images, as the mean over the cell's converged structures at that charge. The level is the Fermi level at which the lowest forms that were found at the two charges tie, wherever they lie in the cell. It's counted from that edge, so one in the gap is negative. D is the vacancy's, as the net flow of O that it carries, and not a tracer's. D at the edge is for the Fermi level at the conduction edge, if the ionised vacancy freely becomes the cell's lowest neutral one, which is assumed not to move. That one's hops would raise it, and a lower neutral form would lower it. It leaves out the charge +1, and the change in vibrations between those two. In, Ga and Zn count as bonded to O within 2.65, 2.35 and 2.5 Å, and to H within 2.45, 2.2 and 2.25. A bond to O is broken or made if it passes that by 0.15 Å on both sides.", "film's_making": "The film is modelled by 6 cubic, periodic and stoichiometric cells of 150 atoms, with no surface and no hydrogen of their own. A learned potential cooled each from a melt, at 30 K/ps from 1,900 to 700 K, at no pressure. Most compositions were cooled more slowly, but those like this one then tend to crystallise. 2 more of this film's cells were dropped for beginning to crystallise. r²SCAN relaxed the cells to zero pressure, though a cube keeps a shear stress of about 1 GPa, and aged them: it put a vacancy (neutral, and +2) or a proton at each O, or a hydride beside each metal atom, relaxed, undid that and relaxed again, and kept any form that was over 0.04 eV lower with no O–O or metal–metal bond. A wider search can still find lower ones. A sputtered or ALD film isn't made so, and its structure may differ.", "known_errors": "An ionised vacancy's change fills much of so small a cell, so one cell's figures are rough. In six cells of different compositions, r²SCAN's search went on with more starts at every O, about 65% more hops and a longer anneal at 1,000 K. That found a lower way across in three, by 0.10 to 0.32 eV, and moved the barrier by 0.13 eV (root mean square; 9%) and D at 300 °C by 0.9 of a decade. In 12 cells the lowest site and the two weightiest saddles were converged again in a cell eight times as large, in r²SCAN at the lower cutoff and with no new search. The heights of 19 saddles moved by 0.27 eV (root mean square; 19% of the mean barrier), and by up to 0.8, while 5 didn't converge. None of those cells was of lowered density. A minimum that is nearer to several relaxed films than to the first takes the greatest of their gains, which may be too much. At the search's own sites every method takes r²SCAN's gain, which the lowest has in about a third of the cells. Some of a site's depth in a hybrid may be a gain of the film's that r²SCAN lacks. The remaining tests were of single hops in such films. At the full cutoff and with opposite finite differences, 12 hops' r²SCAN prefactors moved by 0.08 of a decade (root mean square; 20%), but the harmonic approximation itself wasn't tested. At the same structures, 31 r²SCAN barriers differed in VASP by 0.05 eV (root mean square; 6%). Against the RPA at the same structures, 36 barriers of defects with H were on average 12% lower in r²SCAN, and 7 to 8% in HSE06 and DD-PBE0, while HISS's scattered by 12%. For 24 of bare vacancies, the root mean square difference was 5% in HSE06 and DD-PBE0, 10% in r²SCAN and 14% in HISS.", "lab_check": "We found no measured barrier or rate that is known to be this defect's, so these values are unchecked. Models of films' anneals and transistors' drift that were built on like calculations have missed their tests against measurements.", "cell": {"name": "cell 6", "atoms": "In12 Zn60 O78", "side_Å": 12.22, "film's_density_g/cm³": 5.92, "defects_per_cm³": "5e+20"}, "search": "585 relaxations and 630 tried hops gave 470 minima and 253 saddles that were kept. Of those, 7 sites and 9 tops were converged at 540 eV and kept, which in r²SCAN at 300 °C have 99% of the defect's time and 40% of the resistance. The main ones are given.", "lowest_sites": [{"site": "O 138 (InZn3)", "film's_change": {"furthest_move": "O by 1.53 Å", "move_over_0.5_Å": "2 O and 3 Zn", "bonds_broken": "1 In–O and 2 Zn–O", "bonds_made": "2 In–O and 3 Zn–O"}, "over_the_lowest_eV": {"r²SCAN": 0.0, "HSE06": 0.0, "DD-PBE0": 0.0, "HISS": 0.02, "HSE06, relaxed": 0.0}, "share_of_the_defect's_time_in_r²SCAN": {"100 °C": "7%", "400 °C": "5%"}, "notes": ["Here or in a minimum beside it the film itself has relaxed for good, for which 0.09 eV, from the search, was added to every method's energy."]}, {"site": "O 138 (InZn3)", "film's_change": {"furthest_move": "O by 0.70 Å", "move_over_0.5_Å": "1 O and 1 Zn", "bonds_broken": "1 In–O and 1 Zn–O", "bonds_made": "1 In–O and 1 Zn–O"}, "over_the_lowest_eV": {"r²SCAN": 0.0, "HSE06": 0.0, "DD-PBE0": 0.0, "HISS": 0.0, "HSE06, relaxed": 0.01}, "share_of_the_defect's_time_in_r²SCAN": {"100 °C": "0%", "400 °C": "0%"}}, {"site": "O 128 (InZn3)", "film's_change": {"furthest_move": "O by 1.36 Å", "move_over_0.5_Å": "4 O and 3 Zn", "bonds_broken": "1 In–O and 5 Zn–O", "bonds_made": "9 Zn–O"}, "over_the_lowest_eV": {"r²SCAN": 0.08, "HSE06": 0.13, "DD-PBE0": 0.15, "HISS": 0.5, "HSE06, relaxed": 0.13}, "share_of_the_defect's_time_in_r²SCAN": {"100 °C": "91%", "400 °C": "90%"}}], "lowest_way_across_in_r²SCAN": {"steps": 14, "sites": "O 125 (In2Zn), O 99 (InZn3), O 130 (Zn4), O 115 (In2Zn2), O 140 (In2Zn2), O 128 (InZn3), O 114 (Zn4), O 125 (In2Zn)"}, "limiting_steps": [{"step": "O moves into the vacancy", "top": "a saddle", "sites": ["InZn3", "Zn4"], "O_moves_Å": 1.54, "film's_change": {"furthest_move": "O by 1.54 Å", "move_over_0.5_Å": "1 O and 1 Zn", "bonds_broken": "2 Zn–O", "bonds_made": "1 In–O and 3 Zn–O"}, "moving_O's_metals": "Zn at 1.86 Å (4 O), Zn at 1.98 Å (4 O), Zn at 2.10 Å (5 O), Zn at 2.48 Å (4 O)", "atoms_within_3.5_Å_of_the_moving_O_xyz": "O 0.00 0.00 0.00; Zn -0.04 1.16 1.46; Zn 0.61 -1.57 -1.04; Zn -2.05 -0.32 -0.36; Zn 0.77 -1.33 1.95; O -1.21 -1.55 -1.82; O 0.36 -2.62 0.61; O 1.90 0.22 1.98; O -1.90 1.25 -1.57; Zn -0.76 0.11 -2.82; In 2.18 1.33 -1.57; O -0.44 3.02 0.86; O -1.09 1.09 3.13", "imaginary_wavenumber_cm⁻¹": 118, "over_the_lowest_site_eV": {"r²SCAN": 1.11, "HSE06": 1.21, "DD-PBE0": 1.23, "HISS": 1.5, "HSE06, relaxed": 1.22}, "prefactor_from_r²SCAN's_lowest_site_THz": {"100 °C": 800.0, "200 °C": 630.0, "300 °C": 560.0, "400 °C": 520.0}, "share_of_the_network's_resistance_in_r²SCAN": {"100 °C": "56%", "400 °C": "27%"}}, {"step": "O moves into the vacancy", "top": "a saddle", "sites": ["In2Zn", "InZn3"], "O_moves_Å": 2.22, "film's_change": {"furthest_move": "O by 2.22 Å", "move_over_0.5_Å": "3 O and 1 Zn", "bonds_broken": "1 In–O and 4 Zn–O", "bonds_made": "1 Zn–O"}, "moving_O's_metals": "Zn at 1.85 Å (4 O), Zn at 1.87 Å (4 O), Zn at 1.90 Å (4 O)", "atoms_within_3.5_Å_of_the_moving_O_xyz": "O 0.00 0.00 0.00; Zn -0.31 -1.73 0.60; Zn 0.01 1.79 0.55; Zn 0.37 -0.24 -1.85; O -1.00 -1.86 -1.60; O 0.37 1.69 2.43; O -0.07 1.68 -2.49; O 1.59 2.57 -0.38; O -1.88 2.48 0.33; O 1.41 -2.67 0.99; In -3.29 0.93 0.43; O -1.04 -2.38 2.32", "imaginary_wavenumber_cm⁻¹": 89, "over_the_lowest_site_eV": {"r²SCAN": 0.98, "HSE06": 1.05, "DD-PBE0": 1.06, "HISS": 1.24, "HSE06, relaxed": 1.04}, "prefactor_from_r²SCAN's_lowest_site_THz": {"100 °C": 1.6, "200 °C": 1.5, "300 °C": 1.4, "400 °C": 1.4}, "share_of_the_network's_resistance_in_r²SCAN": {"100 °C": "4%", "400 °C": "1%"}}, {"step": "the film rearranges about the defect", "top": "a saddle", "sites": ["InZn3"], "O_moves_Å": 0.88, "film's_change": {"furthest_move": "O by 1.06 Å", "move_over_0.5_Å": "4 O and 4 Zn", "bonds_broken": "1 In–O and 4 Zn–O", "bonds_made": "6 Zn–O"}, "moving_O's_metals": "Zn at 1.90 Å (4 O), Zn at 1.93 Å (4 O), In at 2.02 Å (5 O)", "atoms_within_3.5_Å_of_the_moving_O_xyz": "O 0.00 0.00 0.00; Zn 0.22 -0.41 1.84; Zn 0.88 -1.22 -1.21; In -0.74 1.69 -0.83; O -0.99 -1.73 -1.72; Zn -2.31 -1.26 -0.26; O -1.17 0.55 2.74; O 1.16 2.14 -1.81; O 2.38 -0.45 1.93; O 0.23 2.99 0.80; O 0.25 -2.34 2.20; O -1.94 1.01 -2.54; O 2.56 -0.47 -2.14; Zn 2.91 1.31 -1.30; O 1.75 -2.91 -0.64", "imaginary_wavenumber_cm⁻¹": 63, "over_the_lowest_site_eV": {"r²SCAN": 1.03, "HSE06": 1.09, "DD-PBE0": 1.11, "HISS": 1.37, "HSE06, relaxed": 1.1}, "prefactor_from_r²SCAN's_lowest_site_THz": {"100 °C": 190.0, "200 °C": 150.0, "300 °C": 140.0, "400 °C": 130.0}, "share_of_the_network's_resistance_in_r²SCAN": {"100 °C": "2%", "400 °C": "0%"}}, {"step": "the film rearranges about the defect", "top": "a saddle", "sites": ["InZn3"], "O_moves_Å": 0.95, "film's_change": {"furthest_move": "O by 0.95 Å", "move_over_0.5_Å": "1 O and 1 Zn", "bonds_broken": "1 Zn–O", "bonds_made": "2 Zn–O"}, "moving_O's_metals": "Zn at 1.90 Å (4 O), Zn at 1.95 Å (4 O), Zn at 1.97 Å (4 O)", "atoms_within_3.5_Å_of_the_moving_O_xyz": "O 0.00 0.00 0.00; Zn 1.67 0.76 0.49; Zn -0.82 -1.72 0.42; Zn -0.35 1.33 -1.41; Zn -0.43 1.39 2.31; Zn 0.50 -0.87 -2.72; O 0.96 2.43 1.56; O 1.14 0.91 -2.69; O -0.36 -2.00 2.32; O -2.17 1.08 -1.95; O 2.73 -0.51 1.51; O -2.73 -1.85 -0.09; Zn -2.71 -0.77 -1.79; O -0.21 -3.34 -0.71; O -0.01 3.25 -1.19", "imaginary_wavenumber_cm⁻¹": 118, "over_the_lowest_site_eV": {"r²SCAN": 1.08, "HSE06": 1.15, "DD-PBE0": 1.16, "HISS": 1.35, "HSE06, relaxed": 1.15}, "prefactor_from_r²SCAN's_lowest_site_THz": {"100 °C": 26.0, "200 °C": 22.0, "300 °C": 20.0, "400 °C": 20.0}, "share_of_the_network's_resistance_in_r²SCAN": {"100 °C": "1%", "400 °C": "1%"}, "sets_the_barrier_in": ["HSE06", "DD-PBE0", "HISS", "HSE06, relaxed"]}, {"step": "O moves into the vacancy", "top": "a saddle", "sites": ["Zn4", "In2Zn"], "O_moves_Å": 1.87, "film's_change": {"furthest_move": "O by 1.87 Å", "move_over_0.5_Å": "2 O and 2 Zn", "bonds_broken": "2 In–O and 1 Zn–O", "bonds_made": "2 Zn–O"}, "moving_O's_metals": "Zn at 1.97 Å (4 O), Zn at 2.02 Å (4 O), Zn at 2.02 Å (4 O)", "atoms_within_3.5_Å_of_the_moving_O_xyz": "O 0.00 0.00 0.00; Zn -1.05 -1.61 -0.42; Zn -1.00 0.69 -1.61; Zn 1.75 0.60 0.82; Zn 1.60 -1.02 -1.85; O 1.06 2.45 0.49; O 1.25 -0.30 2.47; In -0.80 -1.08 2.47; O -2.60 -0.43 -1.15; In -0.76 2.36 1.47; O 0.18 -0.23 -2.91; O -0.69 -2.71 1.14; O -1.12 2.58 -1.81; O -1.08 1.03 3.09; Zn 0.87 2.95 -1.55; O -0.66 -2.82 -1.90", "imaginary_wavenumber_cm⁻¹": 146, "over_the_lowest_site_eV": {"r²SCAN": 1.0, "HSE06": 1.17, "DD-PBE0": 1.18, "HISS": 1.52, "HSE06, relaxed": 1.17}, "prefactor_from_r²SCAN's_lowest_site_THz": {"100 °C": 6.7, "200 °C": 5.2, "300 °C": 4.5, "400 °C": 4.1}, "share_of_the_network's_resistance_in_r²SCAN": {"100 °C": "1%", "400 °C": "0%"}, "sets_the_barrier_in": ["r²SCAN"]}], "long-range_barrier_eV": {"r²SCAN": 1.0, "HSE06": 1.15, "DD-PBE0": 1.16, "HISS": 1.35, "HSE06, relaxed": 1.15}, "its_range_across_methods": {"eV": 0.35, "percent_of_their_mean": 30}, "that_barrier_plus_the_lowest_site's_formation_energy_eV": {"r²SCAN": 2.73, "HSE06": 3.08, "DD-PBE0": 3.73, "HISS": 4.22, "HSE06, relaxed": 3.11}, "plainly_relaxed_vacancies_over_the_lowest_site_in_r²SCAN_eV": {"least": 0.0, "median": 1.18}, "level_(+2/0)_between_the_lowest_forms,_from_the_conduction_edge_eV": {"r²SCAN": 0.49, "HSE06": 0.25, "DD-PBE0": -0.06, "HISS": -0.05, "HSE06, relaxed": 0.24}, "diffusivity": {"100 °C": {"log10_of_D_in_cm²/s": {"r²SCAN": -15.5, "HSE06": -16.2, "DD-PBE0": -16.2, "HISS": -18.9, "HSE06, relaxed": -16.4}, "range_in_decades": 3.4, "log10_of_D_at_the_edge": {"r²SCAN": -15.5, "HSE06": -16.2, "DD-PBE0": -17.3, "HISS": -19.3, "HSE06, relaxed": -16.4}}, "200 °C": {"log10_of_D_in_cm²/s": {"r²SCAN": -12.6, "HSE06": -13.2, "DD-PBE0": -13.2, "HISS": -15.1, "HSE06, relaxed": -13.3}, "range_in_decades": 2.5, "log10_of_D_at_the_edge": {"r²SCAN": -12.6, "HSE06": -13.2, "DD-PBE0": -13.9, "HISS": -15.3, "HSE06, relaxed": -13.3}}, "300 °C": {"log10_of_D_in_cm²/s": {"r²SCAN": -10.8, "HSE06": -11.3, "DD-PBE0": -11.3, "HISS": -12.6, "HSE06, relaxed": -11.3}, "range_in_decades": 1.8, "log10_of_D_at_the_edge": {"r²SCAN": -10.8, "HSE06": -11.3, "HSE06, relaxed": -11.3}}, "400 °C": {"log10_of_D_in_cm²/s": {"r²SCAN": -9.5, "HSE06": -10.0, "DD-PBE0": -10.0, "HISS": -10.8, "HSE06, relaxed": -10.0}, "range_in_decades": 1.4, "log10_of_D_at_the_edge": {"r²SCAN": -9.5, "HSE06": -10.0, "DD-PBE0": -10.3, "HISS": -10.9, "HSE06, relaxed": -10.0}}}, "Arrhenius_fit_of_D": {"activation_energy_eV": {"r²SCAN": 1.0, "HSE06": 1.02, "DD-PBE0": 1.03, "HISS": 1.34, "HSE06, relaxed": 1.06}, "log10_of_D0_in_cm²/s": {"r²SCAN": -2.0, "HSE06": -2.4, "DD-PBE0": -2.3, "HISS": -0.8, "HSE06, relaxed": -2.1}}, "notes": ["The defect was undone at 37 minima of charge +2, and gains of up to 0.29 eV were added back at 21 of all 470."], "run_times": ["rough r²SCAN relaxations of a search, in our DFT code, 122 runs (150 atoms): 35 to 1,158 s each on 4 vCPUs (AMD EPYC, Intel Xeon).", "rough r²SCAN searches for saddles, from guesses or nudged elastic bands, with their descents, in our DFT code, 243 runs (149 atoms): 79 to 3,779 s each on 4 vCPUs (AMD EPYC, Intel Xeon).", "rough r²SCAN searches for saddles, from guesses or nudged elastic bands, with their descents, in our DFT code, 59 runs (149 atoms): 28 to 95 s each on one H200.", "rough r²SCAN nudged elastic bands with twice the images, and their saddles and descents, in our DFT code (149 atoms): 58 s on one H200.", "rough r²SCAN relaxations of a search, in our DFT code, 30 runs (150 atoms): 14 to 23 s each on one H200.", "rough r²SCAN nudged elastic bands with twice the images, and their saddles and descents, in our DFT code, 2 runs (149 atoms): 898 to 1,258 s each on 8 vCPUs (Intel Xeon).", "r²SCAN relaxation and single point, in our DFT code, 7 runs (149 atoms): 193 to 590 s each on 8 vCPUs (Intel Xeon).", "single points in HSE06, DD-PBE0, HISS, with the search for lower states, in our DFT code, 7 runs (149 atoms): 36 to 75 s each on one H100.", "HSE06 relaxation and single point, in our DFT code, 7 runs (149 atoms): 281 to 851 s each on 16 vCPUs (AMD EPYC, Intel Xeon).", "the whole cell's rough r²SCAN force constants, by finite differences, in our DFT code, 12 runs (149 atoms): 4,626 to 16,796 s each on 4 vCPUs (AMD EPYC, Intel Xeon).", "single points in HSE06, DD-PBE0, HISS, with the search for lower states, in our DFT code, 9 runs (149 atoms): 496 to 1,901 s each on 16 vCPUs (AMD EPYC, Intel Xeon).", "r²SCAN saddle search and single point, in our DFT code, 9 runs (149 atoms): 163 to 663 s each on 8 vCPUs (AMD EPYC, Intel Xeon).", "HSE06 saddle search and single point, in our DFT code, 4 runs (149 atoms): 462 to 1,055 s each on 16 vCPUs (AMD EPYC, Intel Xeon).", "HSE06 saddle search and single point, in our DFT code, 5 runs (149 atoms): 25 to 41 s each on one H100.", "the whole cell's rough r²SCAN force constants, by finite differences, in our DFT code, 4 runs (149 atoms): 111 to 139 s each on one H100.", "the molecule O₂ in each method, in our DFT code (2 atoms): 44 s on one H200."]}